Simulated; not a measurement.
{"material": "Fm-3m Rh₂P(110) on P6₃mc AlN(11-20)", "family": "metals on semiconductors and insulators", "design": {"substrate": "AlN", "film": "Rh2P", "fit": 1}, "method": "One abrupt interface between two stoichiometric slabs in vacuum, at 0 K, with the film strained to the substrate. Indices are on the axes of each space group's standard setting. Each crystal was relaxed beforehand in r²SCAN+rVV10 in VASP. The learned potential PET-MAD ranked its faces and endings, and with D3 chose the arrangement, and but for magnetic metals and some other magnets set the film's thinning and inner displacements and each slab's far face, which DFT holds as they are. r²SCAN+rVV10 in our DFT code (PAW, 480 eV, dipole correction) relaxed up to 6 Å on each side of the interface, and the same atoms of each slab alone, for up to three pairs of endings. The values are those of the pair with the highest work of separation less the cost of its two cuts, which is the potential's less what the bare slabs gain in DFT. Band edges are those of the unstrained bulk crystals in HSE06, plus any spin–orbit shift from r²SCAN in VASP, lined up by the atoms' potentials in each slab's middle, and followed to the interface along any field there.", "check_against_measurements": {"summary": "The barriers were compared with published measurements on 249 pairs, whatever face was measured and with a pair's two barriers related by its measured gap, and were 0.45 eV off for electrons and 0.53 for holes (root mean square), with the largest misses on wide gaps. Their differences between two substrates under one metal beat predicting none, though for electrons only narrowly without the gaps of over 5 eV, but those between two metals on one substrate didn't: they were 0.44 eV off against 0.38, though 70% of those measured at 0.2 eV or more had the right sign. The works were compared with those of 62 pairs, mostly from liquid drops on ceramics or glass and then raised by 28% (the median by which the solid metals' calculated surface energies exceed their liquids' measured surface tensions), and were 0.76 J/m² too high on average, most of all on nitrides, SiC and diamond, and their differences were worse than predicting none (1.04 against 0.54 J/m²). The dipole is unchecked. Where two metals' barriers were calculated to differ by 0.65 eV or more, the measured difference was typically a third of that, so a ranking of metals is the calculation's, and may not hold in real contacts. The 25 electron barriers that were calculated at 0.6 eV or less, with 1.5 eV or more for holes, were 0.5 eV too low on average. About a fifth of the library was added after this comparison: most of its magnets, ordered alloys and semimetals, every crystal of over 24 atoms, and those with Pr, Nd or a noble gas. Eleven electron barriers with those metals, seven of them Cr's, were then 0.77 eV off, or 0.43 without Cr on BN, which was 2.2 eV too low. Three more were stopped unfinished.", "properties": {"electron barrier": {"bar": "missed, with an error in a change of substrate of 0.63 eV, against a bar of 0.40 and 1.31 for predicting no change", "least_change_taken_as_resolved": "0.65 eV"}, "hole barrier": {"bar": "missed, with an error in a change of substrate of 0.80 eV, against a bar of 0.40 and 1.71 for predicting no change", "least_change_taken_as_resolved": "0.8 eV"}}, "failed": {"a barrier's change between two metals on one substrate": "an error of 0.44 eV, against a bar of 0.40 and 0.38 for predicting no change", "work of separation": "an error in a change of 1.04 J/m², against a bar of 0.45 and 0.54 for predicting no change"}}, "known_limit": "Against measurements of liquid metals on crystals with a gap, this method's works of separation did worse than predicting no change. They are those of ideal, clean faces, and can be many times the measured ones, above all on diamond, SiC and nitrides.", "warnings": ["Nothing tests how far the two crystals would react in time, or whether this interface could be grown. Other faces, endings or oxygen contents can give very different values."], "substrate": {"formula": "AlN", "space_group": "P6_3mc", "lattice_lengths_A": [3.102, 3.102, 4.972], "face": "(11-20)", "cells_in_the_ending": 1, "outer_planes_before_relaxing": "Al₂N₂, Al₂N₂ at 1.6 Å", "on_the_relaxed_bare_face": "each element's outermost atom lies at a depth of 0.0 Å for N and 0.2 Å for Al", "hse06_gap_eV": 5.64, "r2scan_rvv10_gap_without_spin_orbit_coupling_eV": 4.88, "spin_orbit_coupling_included": false, "bare_ionisation_energy_eV": 6.84, "bare_electron_affinity_eV": 1.2}, "film": {"formula": "Rh2P", "space_group": "Fm-3m", "lattice_lengths_A": [5.498, 5.498, 5.498], "face": "(110)", "cells_in_the_ending": 1, "outer_planes_before_relaxing": "Rh₂P, Rh₂P at 1.9 Å", "on_the_relaxed_bare_face": "each element's outermost atom lies at a depth of 0.0 Å for P and 0.0 Å for Rh", "note": "The lattice lengths are the unstrained crystal's, and the bare levels the strained film's.", "bare_work_function_eV": 4.93}, "fit": "4 cells of Rh₂P(110) on 3 of AlN(11-20), with [001] along [1-100], in 80.1 Å² and 216 atoms; the film is strained by −2.3% and −4.1% in the plane and +3.6% along its normal", "values": {"electron_barrier_eV": 3.18, "hole_barrier_eV": 2.46, "work_of_separation_J_per_m2": 2.0, "shortest_distance_across_A": 2.13, "interface_dipole_eV": 0.54}, "standard_errors": {}, "definitions": {"electron_barrier_eV": "The substrate's conduction edge less the Fermi level.", "hole_barrier_eV": "The Fermi level less the substrate's valence edge.", "work_of_separation_J_per_m2": "The energy to part the interface into two relaxed slabs, with the film still strained.", "shortest_distance_across_A": "The shortest distance between an atom of the substrate and one of the film.", "interface_dipole_eV": "How far joining raises the film's levels against the substrate's, from where a common vacuum level puts them."}, "search": ["the learned potential PET-MAD, with D3's dispersion, relaxed 32 placings, and has a work of separation of 2.22 J/m² for this one", "AlN ends, before relaxing and in one cell of its face, in Al₂N₂, Al₂N₂ at 1.6 Å", "Rh₂P ends, before relaxing and in one cell of its face, in Rh₂P, Rh₂P at 1.9 Å"], "other_endings": [], "bonding": "shortest distance across 2.13 Å (Rh–N, the film's atom first); contacts within 1.17 times their covalent radii and 0.7 Å of both atoms' shortest: Rh–N 7.5 per nm² at 2.13–2.35 Å, Rh–Al 7.5 per nm² at 2.43–2.66 Å", "structure": {"cell_A": [[0.0, 5.372, 0.0], [-14.915, 0.0, 0.0], [0.0, 0.0, 43.2]], "symbols": "Al Al N N Al Al N N Al Al N N Al Al N N Al Al N N Al Al N N Al Al N N Al Al N N Al Al N N Al Al N N Al Al N N Al Al N N Al Al N N Al Al N N Al Al N N Al Al N N Al Al N N Al Al N N Al Al N N Al Al N N Al Al N N Al Al N N Al Al N N Al Al N N Al Al N N Al Al N N Al Al N N Al Al N N Al Al N N Al Al N N Al Al N N Al Al N N Al Al N N Al Al N N Al Al N N Al Al N N Rh Rh P Rh Rh P Rh Rh P Rh Rh P Rh Rh P Rh Rh P Rh Rh P Rh Rh P Rh Rh P Rh Rh P Rh Rh P Rh Rh P Rh Rh P Rh Rh P Rh Rh P Rh Rh P Rh Rh P Rh Rh P Rh Rh P Rh Rh P Rh Rh P Rh Rh P Rh Rh P Rh Rh P", "substrate_atoms": 144, "positions_from_the_learned_potential_A": [[-5.07, 0.73, 7.24], [-7.56, 4.64, 7.23], [-6.84, 0.9, 7.07], [-9.32, 4.48, 7.07], [-4.97, 3.57, 8.55], [-7.46, 1.8, 8.55], [-6.87, 3.58, 8.58], [-9.35, 1.79, 8.59], [-4.98, 0.89, 10.16], [-7.47, 4.48, 10.16], [-6.88, 0.91, 10.14], [-9.37, 4.47, 10.14], [-4.98, 3.58, 11.7], [-7.47, 1.79, 11.7], [-6.88, 3.58, 11.69], [-9.36, 1.79, 11.69], [-4.98, 0.9, 13.24], [-7.47, 4.48, 13.24], [-6.88, 0.9, 13.24], [-9.36, 4.48, 13.24], [-4.98, 3.58, 14.79], [-7.47, 1.79, 14.79], [-6.88, 3.58, 14.79], [-9.36, 1.79, 14.79], [-4.98, 0.9, 16.34], [-7.47, 4.48, 16.34], [-6.88, 0.9, 16.34], [-9.36, 4.48, 16.34], [-4.98, 3.58, 17.9], [-7.47, 1.79, 17.9], [-6.88, 3.58, 17.9], [-9.36, 1.79, 17.9], [-4.98, 0.89, 19.45], [-7.46, 4.47, 19.44], [-6.88, 0.89, 19.44], [-9.36, 4.48, 19.44], [-4.98, 3.57, 20.98], [-7.47, 1.78, 20.99], [-6.87, 3.56, 20.98], [-9.37, 1.78, 21.0], [-4.99, 0.87, 22.58], [-7.44, 4.46, 22.53], [-6.88, 0.87, 22.55], [-9.32, 4.48, 22.5], [-4.98, 3.5, 24.05], [-7.54, 1.78, 24.04], [-6.84, 3.48, 23.99], [-9.41, 1.75, 24.05], [-0.1, 0.73, 7.24], [-2.59, 4.64, 7.23], [-1.86, 0.9, 7.07], [-4.35, 4.48, 7.07], [-14.91, 3.57, 8.55], [-2.48, 1.8, 8.55], [-1.89, 3.58, 8.58], [-4.38, 1.79, 8.59], [-0.01, 0.89, 10.16], [-2.49, 4.48, 10.16], [-1.91, 0.91, 10.14], [-4.39, 4.47, 10.14], [-0.01, 3.58, 11.7], [-2.49, 1.79, 11.7], [-1.9, 3.58, 11.69], [-4.39, 1.79, 11.69], [-0.01, 0.9, 13.24], [-2.49, 4.48, 13.24], [-1.91, 0.9, 13.24], [-4.39, 4.48, 13.24], [-0.01, 3.58, 14.79], [-2.49, 1.79, 14.79], [-1.91, 3.58, 14.79], [-4.39, 1.79, 14.79], [-0.01, 0.9, 16.34], [-2.49, 4.48, 16.34], [-1.91, 0.9, 16.34], [-4.39, 4.48, 16.34], [-0.01, 3.58, 17.9], [-2.49, 1.79, 17.9], [-1.91, 3.58, 17.9], [-4.39, 1.79, 17.9], [-0.01, 0.9, 19.44], [-2.49, 4.48, 19.44], [-1.9, 0.9, 19.44], [-4.39, 4.47, 19.45], [-0.01, 3.59, 20.99], [-2.5, 1.8, 20.96], [-1.91, 3.59, 21.0], [-4.39, 1.78, 21.01], [-14.9, 0.91, 22.53], [-2.53, 4.51, 22.53], [-1.86, 0.89, 22.5], [-4.41, 4.47, 22.55], [-0.09, 3.6, 24.04], [-2.48, 1.89, 23.89], [-1.95, 3.62, 24.05], [-4.3, 1.78, 24.05], [-10.05, 0.73, 7.24], [-12.53, 4.64, 7.23], [-11.81, 0.9, 7.07], [-14.29, 4.48, 7.07], [-9.94, 3.57, 8.55], [-12.43, 1.8, 8.55], [-11.84, 3.58, 8.58], [-14.32, 1.79, 8.59], [-9.95, 0.89, 10.16], [-12.44, 4.48, 10.16], [-11.85, 0.91, 10.14], [-14.34, 4.47, 10.14], [-9.95, 3.58, 11.7], [-12.44, 1.79, 11.7], [-11.85, 3.58, 11.69], [-14.33, 1.79, 11.69], [-9.95, 0.9, 13.24], [-12.44, 4.48, 13.24], [-11.85, 0.9, 13.24], [-14.34, 4.48, 13.24], [-9.95, 3.58, 14.79], [-12.44, 1.79, 14.79], [-11.85, 3.58, 14.79], [-14.34, 1.79, 14.79], [-9.95, 0.9, 16.34], [-12.44, 4.48, 16.34], [-11.85, 0.9, 16.34], [-14.34, 4.48, 16.34], [-9.95, 3.58, 17.9], [-12.44, 1.79, 17.9], [-11.85, 3.58, 17.9], [-14.34, 1.79, 17.9], [-9.95, 0.89, 19.44], [-12.44, 4.48, 19.45], [-11.85, 0.9, 19.45], [-14.33, 4.48, 19.45], [-9.95, 3.57, 20.96], [-12.44, 1.8, 20.98], [-11.85, 3.6, 21.01], [-14.33, 1.81, 20.98], [-9.98, 0.86, 22.53], [-12.45, 4.5, 22.58], [-11.87, 0.9, 22.55], [-14.33, 4.5, 22.55], [-9.93, 3.48, 23.89], [-12.44, 1.88, 24.05], [-11.75, 3.59, 24.05], [-14.29, 1.89, 23.99], [-1.42, 4.05, 36.13], [-12.61, 1.31, 36.13], [-14.47, 2.68, 36.1], [-14.48, 1.35, 34.14], [-14.48, 4.01, 34.14], [-12.61, 5.37, 34.17], [-12.61, 4.04, 32.16], [-1.42, 1.32, 32.16], [-14.48, 2.68, 32.16], [-14.47, 1.37, 30.14], [-14.48, 4.02, 30.17], [-12.6, 5.37, 30.18], [-12.58, 4.06, 28.22], [-12.6, 1.36, 28.13], [-14.48, 2.75, 28.14], [-14.51, 1.56, 26.07], [-14.47, 4.28, 26.32], [-12.59, 0.16, 26.22], [-5.15, 4.05, 36.13], [-1.42, 1.31, 36.13], [-3.29, 2.68, 36.1], [-3.29, 1.35, 34.14], [-3.29, 4.01, 34.14], [-1.42, 5.37, 34.17], [-1.42, 4.04, 32.16], [-5.15, 1.32, 32.16], [-3.29, 2.68, 32.16], [-3.27, 1.36, 30.17], [-3.3, 4.01, 30.16], [-1.43, 0.0, 30.17], [-1.46, 4.06, 28.19], [-1.43, 1.37, 28.16], [-3.29, 2.69, 28.09], [-3.39, 1.34, 26.07], [-3.19, 3.99, 25.97], [-1.45, 0.14, 26.25], [-8.88, 4.05, 36.13], [-5.15, 1.31, 36.13], [-7.02, 2.68, 36.1], [-7.02, 1.35, 34.14], [-7.02, 4.01, 34.14], [-5.15, 5.37, 34.17], [-5.15, 4.04, 32.16], [-8.88, 1.32, 32.16], [-7.02, 2.68, 32.16], [-7.02, 1.34, 30.17], [-7.01, 4.0, 30.14], [-5.14, 5.37, 30.18], [-5.14, 4.0, 28.13], [-5.12, 1.3, 28.22], [-7.02, 2.62, 28.14], [-7.01, 1.09, 26.32], [-7.06, 3.81, 26.07], [-5.13, 5.21, 26.22], [-12.61, 4.05, 36.13], [-8.88, 1.31, 36.13], [-10.75, 2.68, 36.1], [-10.75, 1.35, 34.14], [-10.75, 4.01, 34.14], [-8.88, 5.37, 34.17], [-8.88, 4.04, 32.16], [-12.61, 1.32, 32.16], [-10.75, 2.68, 32.16], [-10.76, 1.36, 30.16], [-10.73, 4.01, 30.17], [-8.89, 5.36, 30.17], [-8.89, 4.0, 28.16], [-8.92, 1.3, 28.19], [-10.75, 2.68, 28.09], [-10.65, 1.38, 25.97], [-10.85, 4.03, 26.08], [-8.91, 5.24, 26.25]], "relaxed_positions_A": [[-5.07, 0.73, 7.24], [-7.56, 4.64, 7.23], [-6.84, 0.9, 7.07], [-9.32, 4.48, 7.07], [-4.97, 3.57, 8.55], [-7.46, 1.8, 8.55], [-6.87, 3.58, 8.58], [-9.35, 1.79, 8.59], [-4.98, 0.89, 10.16], [-7.47, 4.48, 10.16], [-6.88, 0.91, 10.14], [-9.37, 4.47, 10.14], [-4.98, 3.58, 11.7], [-7.47, 1.79, 11.7], [-6.88, 3.58, 11.69], [-9.36, 1.79, 11.69], [-4.98, 0.9, 13.24], [-7.47, 4.48, 13.24], [-6.88, 0.9, 13.24], [-9.36, 4.48, 13.24], [-4.98, 3.58, 14.79], [-7.47, 1.79, 14.79], [-6.88, 3.58, 14.79], [-9.36, 1.79, 14.79], [-4.98, 0.9, 16.34], [-7.47, 4.48, 16.34], [-6.88, 0.9, 16.34], [-9.36, 4.48, 16.34], [-4.98, 3.58, 17.9], [-7.47, 1.79, 17.9], [-6.88, 3.58, 17.9], [-9.36, 1.79, 17.9], [-4.98, 0.89, 19.45], [-7.47, 4.47, 19.44], [-6.88, 0.89, 19.45], [-9.36, 4.48, 19.44], [-4.98, 3.57, 20.99], [-7.47, 1.78, 21.01], [-6.87, 3.56, 20.98], [-9.37, 1.78, 21.0], [-4.99, 0.87, 22.59], [-7.44, 4.46, 22.54], [-6.88, 0.87, 22.57], [-9.32, 4.48, 22.51], [-4.97, 3.49, 24.06], [-7.53, 1.75, 24.09], [-6.83, 3.46, 23.99], [-9.4, 1.76, 24.07], [-0.1, 0.73, 7.24], [-2.59, 4.64, 7.23], [-1.86, 0.9, 7.07], [-4.35, 4.48, 7.07], [-14.91, 3.57, 8.55], [-2.48, 1.8, 8.55], [-1.89, 3.58, 8.58], [-4.38, 1.79, 8.59], [-0.01, 0.89, 10.16], [-2.49, 4.48, 10.16], [-1.91, 0.91, 10.14], [-4.39, 4.47, 10.14], [-0.01, 3.58, 11.7], [-2.49, 1.79, 11.7], [-1.9, 3.58, 11.69], [-4.39, 1.79, 11.69], [-0.01, 0.9, 13.24], [-2.49, 4.48, 13.24], [-1.91, 0.9, 13.24], [-4.39, 4.48, 13.24], [-0.01, 3.58, 14.79], [-2.49, 1.79, 14.79], [-1.91, 3.58, 14.79], [-4.39, 1.79, 14.79], [-0.01, 0.9, 16.34], [-2.49, 4.48, 16.34], [-1.91, 0.9, 16.34], [-4.39, 4.48, 16.34], [-0.01, 3.58, 17.9], [-2.49, 1.79, 17.9], [-1.91, 3.58, 17.9], [-4.39, 1.79, 17.9], [-0.01, 0.9, 19.44], [-2.49, 4.48, 19.44], [-1.91, 0.9, 19.44], [-4.39, 4.47, 19.45], [-0.01, 3.6, 21.01], [-2.5, 1.8, 20.97], [-1.91, 3.59, 21.0], [-4.39, 1.77, 21.01], [-14.9, 0.91, 22.54], [-2.52, 4.5, 22.55], [-1.86, 0.89, 22.51], [-4.4, 4.47, 22.55], [-0.07, 3.62, 24.09], [-2.47, 1.89, 23.92], [-1.94, 3.62, 24.07], [-4.29, 1.78, 24.05], [-10.05, 0.73, 7.24], [-12.53, 4.64, 7.23], [-11.81, 0.9, 7.07], [-14.29, 4.48, 7.07], [-9.94, 3.57, 8.55], [-12.43, 1.8, 8.55], [-11.84, 3.58, 8.58], [-14.32, 1.79, 8.59], [-9.95, 0.89, 10.16], [-12.44, 4.48, 10.16], [-11.85, 0.91, 10.14], [-14.34, 4.47, 10.14], [-9.95, 3.58, 11.7], [-12.44, 1.79, 11.7], [-11.85, 3.58, 11.69], [-14.33, 1.79, 11.69], [-9.95, 0.9, 13.24], [-12.44, 4.48, 13.24], [-11.85, 0.9, 13.24], [-14.34, 4.48, 13.24], [-9.95, 3.58, 14.79], [-12.44, 1.79, 14.79], [-11.85, 3.58, 14.79], [-14.34, 1.79, 14.79], [-9.95, 0.9, 16.34], [-12.44, 4.48, 16.34], [-11.85, 0.9, 16.34], [-14.34, 4.48, 16.34], [-9.95, 3.58, 17.9], [-12.44, 1.79, 17.9], [-11.85, 3.58, 17.9], [-14.34, 1.79, 17.9], [-9.95, 0.89, 19.44], [-12.44, 4.48, 19.45], [-11.85, 0.9, 19.45], [-14.34, 4.48, 19.45], [-9.95, 3.57, 20.97], [-12.44, 1.81, 20.99], [-11.85, 3.6, 21.01], [-14.33, 1.81, 20.98], [-9.97, 0.87, 22.55], [-12.44, 4.5, 22.59], [-11.86, 0.91, 22.55], [-14.33, 4.51, 22.57], [-9.93, 3.48, 23.92], [-12.43, 1.89, 24.06], [-11.75, 3.59, 24.05], [-14.28, 1.91, 23.99], [-1.43, 4.05, 36.2], [-12.62, 1.32, 36.2], [-14.48, 2.69, 36.17], [-14.48, 1.35, 34.21], [-14.48, 4.02, 34.21], [-12.62, 5.37, 34.24], [-12.62, 4.04, 32.23], [-1.43, 1.32, 32.23], [-14.48, 2.68, 32.22], [-14.47, 1.36, 30.19], [-14.49, 4.03, 30.21], [-12.61, 5.37, 30.22], [-12.58, 4.05, 28.26], [-12.6, 1.36, 28.15], [-14.48, 2.73, 28.17], [-14.5, 1.55, 26.08], [-14.47, 4.28, 26.38], [-12.58, 0.13, 26.26], [-5.16, 4.05, 36.2], [-1.43, 1.32, 36.2], [-3.29, 2.69, 36.17], [-3.29, 1.35, 34.21], [-3.29, 4.02, 34.21], [-1.43, 5.37, 34.24], [-1.43, 4.04, 32.23], [-5.16, 1.32, 32.23], [-3.29, 2.68, 32.22], [-3.28, 1.36, 30.22], [-3.31, 4.02, 30.21], [-1.43, 0.0, 30.21], [-1.48, 4.05, 28.22], [-1.44, 1.36, 28.18], [-3.29, 2.68, 28.15], [-3.37, 1.36, 26.11], [-3.22, 4.0, 25.99], [-1.46, 0.13, 26.27], [-8.89, 4.05, 36.2], [-5.16, 1.32, 36.2], [-7.02, 2.69, 36.17], [-7.02, 1.35, 34.21], [-7.02, 4.02, 34.21], [-5.16, 5.37, 34.24], [-5.16, 4.04, 32.23], [-8.89, 1.32, 32.23], [-7.02, 2.68, 32.22], [-7.03, 1.34, 30.21], [-7.02, 4.0, 30.19], [-5.16, 5.37, 30.22], [-5.14, 4.01, 28.15], [-5.12, 1.32, 28.26], [-7.03, 2.64, 28.17], [-7.02, 1.09, 26.38], [-7.04, 3.82, 26.08], [-5.12, 5.24, 26.26], [-12.61, 4.05, 36.2], [-8.89, 1.32, 36.2], [-10.75, 2.69, 36.17], [-10.75, 1.35, 34.21], [-10.75, 4.02, 34.21], [-8.89, 5.37, 34.24], [-8.89, 4.04, 32.23], [-12.62, 1.32, 32.23], [-10.75, 2.68, 32.22], [-10.77, 1.35, 30.21], [-10.73, 4.01, 30.22], [-8.89, 5.37, 30.21], [-8.9, 4.01, 28.18], [-8.94, 1.32, 28.22], [-10.75, 2.69, 28.15], [-10.68, 1.37, 25.99], [-10.83, 4.01, 26.12], [-8.91, 5.24, 26.27]], "largest_force_eV_per_A": 0.068}, "run_times": ["structure search with the learned potential PET-MAD and D3 (216 atoms): 454 s on 16 vCPUs (AMD EPYC).", "r²SCAN+rVV10 potentials and edges of a bulk crystal in our DFT code (4 atoms): 4 s on 16 vCPUs (AMD EPYC).", "HSE06 band edges of a bulk crystal in our DFT code (4 atoms): 8 s on 16 vCPUs (Intel Xeon).", "r²SCAN+rVV10 relaxation of a slab in our DFT code, 3 runs (72 to 216 atoms): 119 to 1,173 s each on 16 vCPUs (Intel Xeon).", "r²SCAN+rVV10 single point of a slab in our DFT code, 3 runs (72 to 216 atoms): 47 to 491 s each on 16 vCPUs (AMD EPYC, Intel Xeon)."]}